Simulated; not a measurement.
{"formula": "CoMn5Se12", "space_group": "C2/m", "property": "orbital make-up of the electronic states", "method": {"name": "r²SCAN+rVV10, with Löwdin's projections of the states", "program": "our DFT code", "known_error": "In our tests on 61 crystals, our DFT code and VASP agreed within 0.05 eV on a centre and 1 point on a share nine times in ten, but another choice of orbitals often changes a share by 10 to 60% of itself, and typically moves a centre by 0.1 eV, or by 0.3 for an early metal's d and 0.7 for a metal's p."}, "notes": ["Our DFT code projects the states on free atoms' orbitals, made orthogonal by Löwdin's method, and our own script averages over energy, so counts and shares are approximate.", "A shell's centre is the mean energy of the middle 80% of its filled states, over all its element's atoms, and its marks are the means around their 10% and 90% points. Its count includes its share of the bonds, so a formally empty shell has one too.", "Energies are from the Fermi level, and states are counted down to −12 eV, or −17 for Se 4p. A shell may have gaps between its marks, so its centre is a mean and needn't be a level. Weight in a distant band can pull a mark far out, and the centre too.", "Densities of states are of both spins, and are converged to about 5%, except beside narrow peaks and in dips. Those at the Fermi level are averaged over about 0.1 eV, so beside a steep edge they take in its tail.", "The rest of the states lies in shells that aren't named, such as most elements' outer s, or in no orbital, as between the atoms. Most metals' empty p shells aren't projected on, so their neighbours' counts and shares take in part of that weight.", "These states are calculated without spin–orbit coupling, which would split Se 4p.", "The remaining notes are on the crystal's structure and ground state.", "Without a U, r²SCAN+rVV10 can turn an insulating sulfide or selenide with moments into a metal, as r²SCAN did GaV₄S₈ in our tests, though most such metals had no gap in HSE06 either.", "r²SCAN+rVV10 can give a metal moments that are too large, or that the real one lacks, and can choose the wrong order."], "values": {"filled_shells": {"Co 3d": {"electrons_per_atom": 7.7, "centre_eV": -1.65, "lower_mark_eV": -3.6, "upper_mark_eV": -0.5}, "Mn 3d": {"electrons_per_atom": 5.3, "centre_eV": -3.57, "lower_mark_eV": -5.0, "upper_mark_eV": -2.0}, "Se 4p": {"electrons_per_atom": 4.5, "centre_eV": -3.21, "lower_mark_eV": -5.3, "upper_mark_eV": -1.0}}, "states_at_the_fermi_level_per_eV_per_atom": 0.28, "mean_states_per_eV_per_atom_in_ranges_from_the_fermi_level": {"−1.5 to 0 eV": 0.53, "−0.3 to 0 eV": 0.3, "0 to 0.3 eV": 0.28, "0 to 1.5 eV": 0.63}, "shares_at_the_fermi_level_percent": {"Se 4p": 79, "Mn 3d": 10, "Co 3d": 8, "the rest": 3}, "states_at_the_fermi_level_per_eV_per_atom_of_its_element": {"Co 3d": 0.38, "Mn 3d": 0.1, "Se 4p": 0.33}}, "structure": {"cell": {"a": 6.115, "b": 10.595, "c": 11.629, "beta": 100}, "sites": [["Co", "2a", 0, 0, 0], ["Mn", "2d", 0, 0.5, 0.5], ["Mn", "4g", 0, 0.3333, 0], ["Mn", "4h", 0, 0.1666, 0.5], ["Se", "4i", 0.2071, 0, 0.6224], ["Se", "4i", 0.3624, 0, 0.1176], ["Se", "8j", 0.1229, 0.1617, 0.8824], ["Se", "8j", 0.207, 0.3333, 0.6224]], "relaxed_in": "r²SCAN+rVV10", "starting_structure": "a guess, made by putting other elements into another crystal's structure, and relaxing or resizing it with learned potentials"}, "ground_state": {"method": "r²SCAN+rVV10", "program": "our DFT code", "energy_above_hull_meV_per_atom": 19, "magnetic_order": "ferromagnetic"}, "notes_on_the_results": {"notes": ["Within 1.5 eV of the Fermi level the density of states, per eV and atom and averaged over about 0.1 eV, is highest (1.43) at the upper end of that range. Within 1.5 eV of the Fermi level it is lowest (0.27) at +0.10 eV."]}, "run_times": {"this_property": ["Our DFT code, r²SCAN+rVV10 single point with density of states (18 atoms, 147 k-points, 1,014-point k-mesh for the density of states, spin-polarised): 8.6 min on 16 vCPUs (Intel Xeon)."]}}